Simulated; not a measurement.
{"material": "Fm-3m Cs₂TeBr₆(100) on P-43m Cu₃VSe₄(100)", "family": "junctions of semiconductors and insulators", "design": {"substrate": "Cu3VSe4", "film": "Cs2TeBr6", "fit": 1}, "method": "One abrupt interface between two stoichiometric slabs in vacuum, at 0 K, with the film strained to the substrate. Indices are on the axes of each space group's standard setting. Each crystal was relaxed beforehand in r²SCAN+rVV10 in VASP. The learned potential PET-MAD ranked its faces and endings, and with D3 chose the arrangement, and but for magnetic metals and some other magnets set the film's thinning and inner displacements and each slab's far face, which DFT holds as they are. r²SCAN+rVV10 in our DFT code (PAW, 480 eV, dipole correction) relaxed up to 6 Å on each side of the interface, and the same atoms of each slab alone, for up to three pairs of endings. The values are those of the pair with the highest work of separation less the cost of its two cuts, which is the potential's less what the bare slabs gain in DFT. That pair's bare substrate is then looked up in a table, made once beforehand, of the slabs that this library's calculations relaxed for the same cut of that face. The lowest in the same cell and on the same k-mesh is taken, unless one on another mesh, or in a smaller cell that tiles this one, is clearly lower. Any with more paired anions is passed over. The table's slab is run as it stands, in this cell and on this k-mesh, and here it's 0.22 J/m² lower than the search's own. So the work of separation, the substrate's bare levels and the dipole are that slab's. The bare film is the search's own, and may not be its lowest. The film is then joined to that slab again, as it is wherever under 0.5 J/m² of work is left. On that build the new cell ends 0.06 J/m² above the first, so the first is reported, with none of its values from that build. The field that carries the joined cell's band edges to the interface is still fitted with the search's own slab. Band edges are those of the unstrained bulk crystals in HSE06, plus any spin–orbit shift, lined up by the atoms' potentials in each slab's middle, and followed to the interface along any field there. The spin–orbit shifts of Cu₃VSe₄ and Cs₂TeBr₆ are from r²SCAN in VASP.", "check_against_measurements": {"summary": "The valence offsets were compared with published measurements on 103 pairs, whatever face was measured, and the conduction offsets on 40, many of them derived from measured gaps. They were 0.91 and 0.93 eV off (root mean square). Half of the valence offsets were within 0.38 eV, but 19 missed by over 1 eV, and the worst by 3.9 eV. Sorted afterwards, those with a face that is said to be made neutral by a partly filled plane, or with a warning of a field, did no better than predicting no change, and those with a gap of over 6 eV were about 1.2 eV off. The work and the dipole are unchecked. About a fifth of the library was added after this comparison: most of its magnets, ordered alloys and semimetals, every crystal of over 24 atoms, and those with Pr, Nd or a noble gas.", "properties": {"valence offset": {"bar": "missed, with a mean error in a change of 0.92 eV, against a bar of 0.35 and 1.76 for predicting no change", "least_change_taken_as_resolved": "0.95 eV"}, "conduction offset": {"bar": "missed, with a mean error in a change of 0.70 eV, against a bar of 0.35 and 1.42 for predicting no change", "least_change_taken_as_resolved": "0.95 eV"}}}, "known_limit": "Our DFT code often warns that a k-mesh, which is shifted off Γ, lacks the crystal's symmetry. For 107 bulk crystals with that warning, the HSE06 gaps were within 0.1 eV of VASP's. Its effect on the slabs is untested.", "warnings": ["Nothing tests how far the two crystals would react in time, or whether this interface could be grown. Other faces, endings or oxygen contents can give very different values."], "caution": "Some of these results are doubtful; see the notes after them.", "substrate": {"formula": "Cu3VSe4", "space_group": "P-43m", "lattice_lengths_A": [5.546, 5.546, 5.546], "face": "(100)", "cells_in_the_ending": 2, "outer_planes_before_relaxing": "Cu, Se₄ at 1.4 Å, Cu₄V₂ at 2.8 Å", "on_the_relaxed_bare_face": "each element's outermost atom lies at a depth of 0.0 Å for Se, 1.3 Å for Cu and 1.4 Å for V", "hse06_gap_eV": 1.7, "r2scan_rvv10_gap_without_spin_orbit_coupling_eV": 0.99, "spin_orbit_coupling_included": true, "bare_ionisation_energy_eV": 5.93, "bare_electron_affinity_eV": 4.24}, "film": {"formula": "Cs2TeBr6", "space_group": "Fm-3m", "lattice_lengths_A": [10.878, 10.878, 10.878], "face": "(100)", "cells_in_the_ending": 1, "outer_planes_before_relaxing": "CsBr, TeBr₄ at 2.7 Å (the cut goes through a plane of Cs₂Br₂, and leaves it partly filled, with CsBr)", "on_the_relaxed_bare_face": "each element's outermost atom lies at a depth of 0.0 Å for Br, 0.5 Å for Cs and 2.7 Å for Te", "note": "The lattice lengths are the unstrained crystal's, and the bare levels the strained film's.", "hse06_gap_eV": 2.44, "r2scan_rvv10_gap_without_spin_orbit_coupling_eV": 2.11, "spin_orbit_coupling_included": true, "bare_ionisation_energy_eV": 5.51, "bare_electron_affinity_eV": 3.08}, "fit": "1 cell of Cs₂TeBr₆(100) on 2 of Cu₃VSe₄(100), with [011] along [011], in 61.5 Å² and 100 atoms; the film is strained by +2.0% and +2.0% in the plane and −1.9% along its normal", "values": {"valence_offset_eV": -1.24, "conduction_offset_eV": -0.5, "work_of_separation_J_per_m2": 0.24, "shortest_distance_across_A": 2.32, "interface_dipole_eV": -1.67, "alignment": "staggered (type II), with the lower conduction edge in Cs₂TeBr₆ and the higher valence edge in Cu₃VSe₄"}, "standard_errors": {}, "definitions": {"valence_offset_eV": "The film's valence edge less the substrate's.", "conduction_offset_eV": "The film's conduction edge less the substrate's.", "work_of_separation_J_per_m2": "The energy to part the interface into two relaxed slabs, with the film still strained.", "shortest_distance_across_A": "The shortest distance between an atom of the substrate and one of the film.", "interface_dipole_eV": "How far joining raises the film's levels against the substrate's, from where a common vacuum level puts them."}, "search": ["the learned potential PET-MAD, with D3's dispersion, relaxed 32 placings, and has a work of separation of 0.47 J/m² for this one, against its own bare slabs", "Cu₃VSe₄(100) is made neutral by a partly filled outer plane, and ends, before relaxing and in 2 cells of its face, in Cu, Se₄ at 1.4 Å, Cu₄V₂ at 2.8 Å", "Cs₂TeBr₆ ends, before relaxing and in one cell of its face, in CsBr, TeBr₄ at 2.7 Å (the cut goes through a plane of Cs₂Br₂, and leaves it partly filled, with CsBr)"], "other_endings": [], "bonding": "shortest distance across 2.32 Å (Br–Cu, the film's atom first); contacts within 1.17 times their covalent radii and 0.7 Å of both atoms' shortest: Br–Cu 1.6 per nm² at 2.32 Å, Cs–Se 6.5 per nm² at 3.78–4.07 Å", "structure": {"cell_A": [[5.546, 5.546, 0.0], [-5.546, 5.546, 0.0], [0.0, 0.0, 60.48]], "symbols": "Cu Se Se Se Se Cu Cu V Cu Cu V Se Se Se Se Cu Cu Se Se Se Se Cu Cu V Cu Cu V Se Se Se Se Cu Cu Se Se Se Se Cu Cu V Cu Cu V Se Se Se Se Cu Cu Se Se Se Se Cu Cu V Cu Cu V Se Se Se Se Cu Cs Br Te Br Br Br Br Br Cs Cs Br Te Br Br Br Br Br Cs Cs Br Te Br Br Br Br Br Cs Cs Br Te Br Br Br Br Br Cs", "substrate_atoms": 64, "positions_from_the_learned_potential_A": [[2.76, 2.77, 7.87], [-1.39, 9.7, 9.02], [1.38, 1.38, 9.02], [-1.47, 4.08, 8.96], [1.46, 7.0, 8.96], [0.02, 8.27, 10.35], [2.73, 5.56, 10.35], [-2.78, 8.31, 10.41], [-0.02, 2.81, 10.36], [-2.74, 5.52, 10.35], [2.77, 8.31, 10.33], [1.41, 4.13, 11.73], [-1.42, 6.96, 11.73], [1.41, 9.67, 11.71], [4.13, 6.96, 11.71], [2.77, 2.77, 13.14], [-2.77, 2.77, 13.14], [4.13, 4.13, 14.55], [-4.13, 6.96, 14.55], [-1.42, 4.13, 14.55], [1.42, 6.96, 14.55], [-0.0, 8.32, 15.91], [2.77, 5.55, 15.91], [2.77, 2.77, 15.91], [-0.0, 2.77, 15.91], [-2.77, 5.55, 15.91], [-2.77, 2.77, 15.91], [1.42, 4.13, 17.27], [-1.42, 6.96, 17.27], [1.42, 9.68, 17.27], [-1.42, 1.42, 17.27], [2.77, 2.77, 18.68], [-2.77, 2.77, 18.68], [4.13, 4.13, 20.1], [-4.13, 6.96, 20.1], [-1.42, 4.13, 20.1], [1.42, 6.96, 20.1], [-0.0, 8.32, 21.46], [2.77, 5.55, 21.46], [2.77, 2.77, 21.46], [-0.0, 2.77, 21.46], [-2.77, 5.55, 21.46], [-2.77, 2.77, 21.46], [1.42, 4.13, 22.81], [-1.42, 6.96, 22.81], [1.42, 9.68, 22.81], [-1.42, 1.42, 22.81], [2.79, 2.79, 24.24], [2.76, 8.31, 24.22], [-1.4, 9.69, 25.66], [-4.12, 6.97, 25.64], [-1.42, 4.12, 25.62], [1.4, 6.95, 25.63], [-0.01, 8.29, 27.01], [2.75, 5.54, 27.01], [2.78, 2.78, 27.01], [0.02, 2.8, 27.0], [-2.74, 5.56, 27.0], [2.76, 8.31, 26.96], [1.46, 4.1, 28.38], [-1.45, 7.01, 28.38], [-4.12, 4.14, 28.35], [-1.4, 1.42, 28.35], [-2.23, 3.32, 29.47], [1.37, 6.92, 52.13], [4.15, 4.15, 52.61], [4.14, 4.15, 49.86], [4.13, 6.87, 49.81], [-1.39, 6.98, 49.8], [1.31, 9.68, 49.8], [1.43, 4.16, 49.81], [4.14, 4.15, 47.16], [1.37, 1.38, 47.16], [1.37, 6.92, 47.1], [-1.4, 4.15, 47.17], [-1.4, 4.15, 44.46], [-1.39, 6.88, 44.46], [-1.42, 1.43, 44.46], [1.32, 4.13, 44.46], [-4.13, 4.17, 44.46], [-1.4, 4.15, 41.75], [1.37, 6.93, 41.79], [1.37, 1.38, 41.79], [4.14, 4.15, 41.83], [4.14, 4.15, 39.12], [4.16, 6.88, 39.12], [-1.42, 6.97, 39.12], [1.32, 9.68, 39.12], [1.42, 4.17, 39.12], [4.18, 4.18, 36.4], [1.35, 1.36, 36.49], [1.37, 6.93, 36.42], [-1.49, 4.07, 36.47], [-1.39, 4.17, 33.85], [-1.41, 6.89, 33.93], [-1.37, 1.46, 33.66], [1.33, 4.14, 33.94], [-4.08, 4.19, 33.65], [-1.04, 4.5, 31.03], [1.55, 1.57, 31.26]], "relaxed_positions_A": [[2.76, 2.77, 7.87], [-1.39, 9.7, 9.02], [1.38, 1.38, 9.02], [-1.47, 4.08, 8.96], [1.46, 7.0, 8.96], [0.02, 8.27, 10.35], [2.73, 5.56, 10.35], [-2.78, 8.31, 10.41], [-0.02, 2.81, 10.36], [-2.74, 5.52, 10.35], [2.77, 8.31, 10.33], [1.41, 4.13, 11.73], [-1.42, 6.96, 11.73], [1.41, 9.67, 11.71], [4.13, 6.96, 11.71], [2.77, 2.77, 13.14], [-2.77, 2.77, 13.14], [4.13, 4.13, 14.55], [-4.13, 6.96, 14.55], [-1.42, 4.13, 14.55], [1.42, 6.96, 14.55], [0.0, 8.32, 15.91], [2.77, 5.55, 15.91], [2.77, 2.77, 15.91], [0.0, 2.77, 15.91], [-2.77, 5.55, 15.91], [-2.77, 2.77, 15.91], [1.42, 4.13, 17.27], [-1.42, 6.96, 17.27], [1.42, 9.68, 17.27], [-1.42, 1.42, 17.27], [2.77, 2.77, 18.68], [-2.77, 2.77, 18.68], [4.13, 4.13, 20.1], [-4.13, 6.96, 20.1], [-1.42, 4.13, 20.1], [1.42, 6.96, 20.1], [0.0, 8.32, 21.46], [2.77, 5.55, 21.46], [2.77, 2.77, 21.46], [0.0, 2.77, 21.46], [-2.77, 5.55, 21.46], [-2.77, 2.77, 21.46], [1.42, 4.13, 22.81], [-1.42, 6.96, 22.81], [1.42, 9.68, 22.81], [-1.42, 1.42, 22.81], [2.79, 2.79, 24.23], [2.77, 8.31, 24.22], [-1.4, 9.69, 25.65], [-4.12, 6.97, 25.63], [-1.42, 4.13, 25.62], [1.41, 6.96, 25.64], [-0.01, 8.3, 27.0], [2.75, 5.54, 27.0], [2.78, 2.78, 27.01], [0.02, 2.81, 26.99], [-2.73, 5.57, 26.99], [2.77, 8.32, 26.97], [1.47, 4.1, 28.38], [-1.45, 7.01, 28.38], [-4.12, 4.16, 28.34], [-1.39, 1.42, 28.34], [-2.34, 3.21, 29.5], [1.37, 6.93, 52.11], [4.15, 4.16, 52.58], [4.15, 4.16, 49.84], [4.14, 6.88, 49.78], [-1.39, 6.98, 49.78], [1.32, 9.69, 49.78], [1.43, 4.17, 49.78], [4.15, 4.16, 47.14], [1.37, 1.39, 47.14], [1.38, 6.93, 47.07], [-1.39, 4.16, 47.14], [-1.4, 4.16, 44.43], [-1.38, 6.88, 44.43], [-1.41, 1.43, 44.43], [1.33, 4.14, 44.43], [-4.12, 4.17, 44.43], [-1.4, 4.16, 41.72], [1.38, 6.93, 41.76], [1.38, 1.38, 41.76], [4.15, 4.16, 41.8], [4.15, 4.16, 39.1], [4.16, 6.88, 39.1], [-1.41, 6.98, 39.1], [1.33, 9.69, 39.1], [1.43, 4.17, 39.1], [4.17, 4.18, 36.39], [1.36, 1.36, 36.43], [1.38, 6.94, 36.38], [-1.46, 4.09, 36.49], [-1.39, 4.17, 33.84], [-1.41, 6.89, 33.9], [-1.36, 1.46, 33.69], [1.34, 4.14, 33.9], [-4.09, 4.19, 33.68], [-1.12, 4.43, 31.04], [1.53, 1.54, 31.17]], "largest_force_eV_per_A": 0.029}, "notes_on_the_results": {"warnings": ["Cu₃VSe₄'s bare levels, and so the dipole, are those of its partly filled plane, and may be far from a real surface's. So may the line-up, where the crystals hardly bond.", "Cs₂TeBr₆'s bare levels, and so the dipole, are those of its partly filled plane, and may be far from a real surface's. So may the line-up, where the crystals hardly bond.", "Alone, the slab of Cu₃VSe₄ has rearranged, moving an atom of Cu by 3.9 Å. Its bare levels are that slab's, and the work is measured against it.", "The comparison with measurements had each search's own bare slabs and joined cell, so it doesn't test a work that is found this way."]}, "run_times": ["structure search with the learned potential PET-MAD and D3 (100 atoms): 194 s on 16 vCPUs (AMD EPYC).", "r²SCAN+rVV10 potentials and edges of a bulk crystal in our DFT code, 2 runs (8 to 9 atoms): 5 to 6 s each on 16 vCPUs (AMD EPYC, Intel Xeon).", "HSE06 band edges of a bulk crystal in our DFT code, 2 runs (8 to 9 atoms): 11 to 14 s each on 16 vCPUs (AMD EPYC, Intel Xeon).", "r²SCAN+rVV10 relaxation of a slab in our DFT code, 3 runs (36 to 100 atoms): 48 to 241 s each on 16 vCPUs (Intel Xeon).", "r²SCAN+rVV10 single point of a slab in our DFT code, 3 runs (36 to 100 atoms): 41 to 344 s each on 16 vCPUs (AMD EPYC, Intel Xeon).", "r²SCAN+rVV10 single point of the table's slab in our DFT code (64 atoms): 89 s on 16 vCPUs (AMD EPYC).", "r²SCAN+rVV10 single point of a slab in our DFT code, 2 runs (100 atoms): 189 to 253 s each on 16 vCPUs (Intel Xeon).", "r²SCAN+rVV10 single point of a slab in our DFT code, 2 runs (36 to 64 atoms): 56 to 140 s each on 8 vCPUs (Intel Xeon).", "potentials and band edges of a bulk crystal in our DFT code, in r²SCAN+rVV10, 2 runs (8 to 9 atoms): 6 to 11 s each on 16 vCPUs (Intel Xeon).", "search of a film's placings with the learned potential PET-MAD and D3 (100 atoms): 56 s on 16 vCPUs (AMD EPYC).", "r²SCAN+rVV10 relaxation of a slab in our DFT code (100 atoms): 106 s on 16 vCPUs (Intel Xeon).", "HSE06 band edges of Cu₃VSe₄, at listed points and over the zone, in our DFT code (8 atoms): 19 s on 16 vCPUs (AMD EPYC).", "HSE06 band edges of Cs₂TeBr₆, at listed points and over the zone, in our DFT code (9 atoms): 22 s on 16 vCPUs (Intel Xeon)."]}